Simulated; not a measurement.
{"series": "Wet etching by F⁻, with 2 further water molecules: Si–H, with H or SiH₃ on the centre", "what_changes": "the number of SiH₃ groups on the centre", "about": "These values are gathered from the members' own records, and the series may have further members that aren't given here. A pair of members is compared in the methods that have both. The methods disagree on it if two put it in opposite orders, each by more than any stated margin, and it's otherwise too close to tell if one is within that margin. Signs are counted likewise. A percentage is null where the mean size is within the margin. Agreement between methods doesn't show that they're right.", "quantities": [{"quantity": "the free-energy barrier at 25 °C, in kJ/mol, as the largest rise from the separate reactants, their complex or an intermediate", "methods_and_checks": ["Each cluster is a free molecule, whose name gives the bond that breaks after a dash, or as atoms 1 and 2 of its SMILES, and one step's rate isn't a film's etch rate. The functionals' values are def2-TZVPD single points by PySCF 2.15.1, in SMD water unless another continuum is named, on B3LYP-D4's structures, which a learned potential proposed, and with B3LYP-D4's vibrations. Any CCSD(T) is Psi4 1.11's DLPNO, with MP2's correction to the basis limit and ωB97M-V's solvation. The separate reactants are the cluster alone, and the etchant with its waters, each at 1 mol/L but for water, which is pure. Every method's barrier is along the path whose top is the lowest found by ωB97M-V, though it may start from a minimum beside that path, and every method's highest free energy is on that same path, which needn't be the lowest by the other methods. These calculations missed their check against measurements. ωB97M-V's barriers are 13 kJ/mol (17%) off on average for molecules in water, and order 49 of 53 clearly different pairs rightly, but its differences are about as far off as the measured ones are large. Against films' etch rates it's 27 kJ/mol (30%) off for Si, Ge and their compounds, and 44 (54%) too low for metals' oxides. It orders only 24 of 35 clear pairs of films rightly, and wrongly makes nitride faster than silica in dilute HF, and Ge slower than Si in H₂O₂."], "members": [{"member": "SiH(SiH₃)₂–H", "note": "Associative.", "ωB97M-V": 109.7, "PBE0-D3(BJ)": 108.2, "r²SCAN-D4": 97.3, "LC-ωPBE-D3(BJ)": 116.8, "CCSD(T)": 118.6, "ωB97M-V in C-PCM": 115.3}, {"member": "Si(SiH₃)₃–H", "note": "Associative.", "ωB97M-V": 99.8, "PBE0-D3(BJ)": 103.0, "r²SCAN-D4": 92.0, "LC-ωPBE-D3(BJ)": 108.3, "CCSD(T)": 109.2, "ωB97M-V in C-PCM": 109.5}], "agreement": {"margin": 4.0, "all methods": {"on_each_member's_sign": {"agree": 2, "disagree": 0}, "on_each_pair's_order": {"agree": 1, "disagree": 0}}, "PBE0-D3(BJ) against ωB97M-V": {"on_each_member's_sign": {"agree": 2, "disagree": 0}, "on_each_pair's_order": {"agree": 1, "disagree": 0}, "mean_difference": 0.85, "mean_absolute_difference_as_percent_of_the_mean_size": 2.2, "mean_absolute_difference_in_changes_between_members_as_percent_of_their_mean_size": 47.5}, "r²SCAN-D4 against ωB97M-V": {"on_each_member's_sign": {"agree": 2, "disagree": 0}, "on_each_pair's_order": {"agree": 1, "disagree": 0}, "mean_difference": -10.1, "mean_absolute_difference_as_percent_of_the_mean_size": 9.6, "mean_absolute_difference_in_changes_between_members_as_percent_of_their_mean_size": 46.5}, "LC-ωPBE-D3(BJ) against ωB97M-V": {"on_each_member's_sign": {"agree": 2, "disagree": 0}, "on_each_pair's_order": {"agree": 1, "disagree": 0}, "mean_difference": 7.8, "mean_absolute_difference_as_percent_of_the_mean_size": 7.4, "mean_absolute_difference_in_changes_between_members_as_percent_of_their_mean_size": 14.1}, "CCSD(T) against ωB97M-V": {"on_each_member's_sign": {"agree": 2, "disagree": 0}, "on_each_pair's_order": {"agree": 1, "disagree": 0}, "mean_difference": 9.15, "mean_absolute_difference_as_percent_of_the_mean_size": 8.7, "mean_absolute_difference_in_changes_between_members_as_percent_of_their_mean_size": 5.1}, "ωB97M-V in C-PCM against ωB97M-V": {"on_each_member's_sign": {"agree": 2, "disagree": 0}, "on_each_pair's_order": {"agree": 1, "disagree": 0}, "mean_difference": 7.65, "mean_absolute_difference_as_percent_of_the_mean_size": 7.3, "mean_absolute_difference_in_changes_between_members_as_percent_of_their_mean_size": 41.4}}}, {"quantity": "the path's highest free energy above the separate reactants at 25 °C, in kJ/mol", "methods_and_checks": ["Each cluster is a free molecule, whose name gives the bond that breaks after a dash, or as atoms 1 and 2 of its SMILES, and one step's rate isn't a film's etch rate. The functionals' values are def2-TZVPD single points by PySCF 2.15.1, in SMD water unless another continuum is named, on B3LYP-D4's structures, which a learned potential proposed, and with B3LYP-D4's vibrations. Any CCSD(T) is Psi4 1.11's DLPNO, with MP2's correction to the basis limit and ωB97M-V's solvation. The separate reactants are the cluster alone, and the etchant with its waters, each at 1 mol/L but for water, which is pure. Every method's barrier is along the path whose top is the lowest found by ωB97M-V, though it may start from a minimum beside that path, and every method's highest free energy is on that same path, which needn't be the lowest by the other methods. These calculations missed their check against measurements. ωB97M-V's barriers are 13 kJ/mol (17%) off on average for molecules in water, and order 49 of 53 clearly different pairs rightly, but its differences are about as far off as the measured ones are large. Against films' etch rates it's 27 kJ/mol (30%) off for Si, Ge and their compounds, and 44 (54%) too low for metals' oxides. It orders only 24 of 35 clear pairs of films rightly, and wrongly makes nitride faster than silica in dilute HF, and Ge slower than Si in H₂O₂."], "members": [{"member": "SiH(SiH₃)₂–H", "ωB97M-V": 109.7, "PBE0-D3(BJ)": 108.2, "r²SCAN-D4": 97.3, "LC-ωPBE-D3(BJ)": 116.8, "CCSD(T)": 118.6, "ωB97M-V in C-PCM": 115.3}, {"member": "Si(SiH₃)₃–H", "ωB97M-V": 99.8, "PBE0-D3(BJ)": 103.0, "r²SCAN-D4": 92.0, "LC-ωPBE-D3(BJ)": 108.3, "CCSD(T)": 109.2, "ωB97M-V in C-PCM": 109.5}], "agreement": {"margin": 4.0, "all methods": {"on_each_member's_sign": {"agree": 2, "disagree": 0}, "on_each_pair's_order": {"agree": 1, "disagree": 0}}, "PBE0-D3(BJ) against ωB97M-V": {"on_each_member's_sign": {"agree": 2, "disagree": 0}, "on_each_pair's_order": {"agree": 1, "disagree": 0}, "mean_difference": 0.85, "mean_absolute_difference_as_percent_of_the_mean_size": 2.2, "mean_absolute_difference_in_changes_between_members_as_percent_of_their_mean_size": 47.5}, "r²SCAN-D4 against ωB97M-V": {"on_each_member's_sign": {"agree": 2, "disagree": 0}, "on_each_pair's_order": {"agree": 1, "disagree": 0}, "mean_difference": -10.1, "mean_absolute_difference_as_percent_of_the_mean_size": 9.6, "mean_absolute_difference_in_changes_between_members_as_percent_of_their_mean_size": 46.5}, "LC-ωPBE-D3(BJ) against ωB97M-V": {"on_each_member's_sign": {"agree": 2, "disagree": 0}, "on_each_pair's_order": {"agree": 1, "disagree": 0}, "mean_difference": 7.8, "mean_absolute_difference_as_percent_of_the_mean_size": 7.4, "mean_absolute_difference_in_changes_between_members_as_percent_of_their_mean_size": 14.1}, "CCSD(T) against ωB97M-V": {"on_each_member's_sign": {"agree": 2, "disagree": 0}, "on_each_pair's_order": {"agree": 1, "disagree": 0}, "mean_difference": 9.15, "mean_absolute_difference_as_percent_of_the_mean_size": 8.7, "mean_absolute_difference_in_changes_between_members_as_percent_of_their_mean_size": 5.1}, "ωB97M-V in C-PCM against ωB97M-V": {"on_each_member's_sign": {"agree": 2, "disagree": 0}, "on_each_pair's_order": {"agree": 1, "disagree": 0}, "mean_difference": 7.65, "mean_absolute_difference_as_percent_of_the_mean_size": 7.3, "mean_absolute_difference_in_changes_between_members_as_percent_of_their_mean_size": 41.4}}}]}